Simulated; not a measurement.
{"series": "Wet etching by HF with H₃O⁺, with 3 further water molecules: Si(OH)₂R–OSiH₃", "what_changes": "the group R on the centre", "about": "These values are gathered from the members' own records, and the series may have further members that aren't given here. A pair of members is compared in the methods that have both. The methods disagree on it if two put it in opposite orders, each by more than any stated margin, and it's otherwise too close to tell if one is within that margin. Signs are counted likewise. A percentage is null where the mean size is within the margin. Agreement between methods doesn't show that they're right.", "quantities": [{"quantity": "the free-energy barrier at 25 °C, in kJ/mol, as the largest rise from the separate reactants, their complex or an intermediate", "methods_and_checks": ["Each cluster is a free molecule, whose name gives the bond that breaks after a dash, or as atoms 1 and 2 of its SMILES, and one step's rate isn't a film's etch rate. The functionals' values are def2-TZVPD single points by PySCF 2.15.1, in SMD water unless another continuum is named, on B3LYP-D4's structures, which a learned potential proposed, and with B3LYP-D4's vibrations. Any CCSD(T) is Psi4 1.11's DLPNO, with MP2's correction to the basis limit and ωB97M-V's solvation. The separate reactants are the cluster alone, and the etchant with its waters, each at 1 mol/L but for water, which is pure. Every method's barrier is along the path whose top is the lowest found by ωB97M-V, though it may start from a minimum beside that path, and every method's highest free energy is on that same path, which needn't be the lowest by the other methods. These calculations missed their check against measurements. ωB97M-V's barriers are 13 kJ/mol (17%) off on average for molecules in water, and order 49 of 53 clearly different pairs rightly, but its differences are about as far off as the measured ones are large. Against films' etch rates it's 27 kJ/mol (30%) off for Si, Ge and their compounds, and 44 (54%) too low for metals' oxides. It orders only 24 of 35 clear pairs of films rightly, and wrongly makes nitride faster than silica in dilute HF, and Ge slower than Si in H₂O₂.", "The etchant's parts start together, and the cost of bringing them together from a dilute bath is left out."], "members": [{"member": "Si(C₂H₅)(OH)₂–OSiH₃", "note": "Associative. Its zero leaves out the coming together of HF and H₃O⁺ from a dilute bath, whose free energy is +21 kJ/mol by ωB97M-V at 1 mol/L, from three waters round each.", "ωB97M-V": 63.4, "PBE0-D3(BJ)": 66.7, "r²SCAN-D4": 60.6, "LC-ωPBE-D3(BJ)": 67.8, "ωB97M-V in C-PCM": 62.8}, {"member": "Si(C₃H₇)(OH)₂–OSiH₃", "note": "Associative. Its zero leaves out the coming together of HF and H₃O⁺ from a dilute bath, whose free energy is +21 kJ/mol by ωB97M-V at 1 mol/L, from three waters round each.", "ωB97M-V": 67.7, "PBE0-D3(BJ)": 71.5, "r²SCAN-D4": 66.6, "LC-ωPBE-D3(BJ)": 72.3, "ωB97M-V in C-PCM": 65.2}, {"member": "Si(CH(CH₃)₂)(OH)₂–OSiH₃", "note": "Associative. Its zero leaves out the coming together of HF and H₃O⁺ from a dilute bath, whose free energy is +21 kJ/mol by ωB97M-V at 1 mol/L, from three waters round each. Its record lists a doubt.", "ωB97M-V": 67.1, "PBE0-D3(BJ)": 71.9, "r²SCAN-D4": 64.6, "LC-ωPBE-D3(BJ)": 72.4, "ωB97M-V in C-PCM": 68.3}, {"member": "Si(C(CH₃)₃)(OH)₂–OSiH₃", "note": "Associative. Its zero leaves out the coming together of HF and H₃O⁺ from a dilute bath, whose free energy is +21 kJ/mol by ωB97M-V at 1 mol/L, from three waters round each.", "ωB97M-V": 75.6, "PBE0-D3(BJ)": 79.0, "r²SCAN-D4": 74.4, "LC-ωPBE-D3(BJ)": 80.3, "ωB97M-V in C-PCM": 74.6}, {"member": "Si(CH=CH₂)(OH)₂–OSiH₃", "note": "Associative. Its zero leaves out the coming together of HF and H₃O⁺ from a dilute bath, whose free energy is +21 kJ/mol by ωB97M-V at 1 mol/L, from three waters round each.", "ωB97M-V": 61.4, "PBE0-D3(BJ)": 66.7, "r²SCAN-D4": 60.8, "LC-ωPBE-D3(BJ)": 68.7}, {"member": "Si(C₆H₅)(OH)₂–OSiH₃", "note": "Associative. Its zero leaves out the coming together of HF and H₃O⁺ from a dilute bath, whose free energy is +21 kJ/mol by ωB97M-V at 1 mol/L, from three waters round each.", "ωB97M-V": 53.4, "PBE0-D3(BJ)": 56.5, "r²SCAN-D4": 50.2, "LC-ωPBE-D3(BJ)": 54.6, "ωB97M-V in C-PCM": 63.8}, {"member": "Si(CF₃)(OH)₂–OSiH₃", "note": "Associative. Its zero leaves out the coming together of HF and H₃O⁺ from a dilute bath, whose free energy is +21 kJ/mol by ωB97M-V at 1 mol/L, from three waters round each.", "ωB97M-V": 37.5, "PBE0-D3(BJ)": 44.0, "r²SCAN-D4": 37.6, "LC-ωPBE-D3(BJ)": 44.2, "ωB97M-V in C-PCM": 48.2}, {"member": "Si(CH₂CH₂CF₃)(OH)₂–OSiH₃", "note": "Associative. Its zero leaves out the coming together of HF and H₃O⁺ from a dilute bath, whose free energy is +21 kJ/mol by ωB97M-V at 1 mol/L, from three waters round each.", "ωB97M-V": 70.4, "PBE0-D3(BJ)": 75.3, "r²SCAN-D4": 67.7, "LC-ωPBE-D3(BJ)": 76.1, "ωB97M-V in C-PCM": 79.1}, {"member": "Si(CH₂Cl)(OH)₂–OSiH₃", "note": "Associative. Its zero leaves out the coming together of HF and H₃O⁺ from a dilute bath, whose free energy is +21 kJ/mol by ωB97M-V at 1 mol/L, from three waters round each. Its record lists a doubt.", "ωB97M-V": 68.3, "PBE0-D3(BJ)": 71.7, "r²SCAN-D4": 64.7, "LC-ωPBE-D3(BJ)": 73.7, "ωB97M-V in C-PCM": 78.5}, {"member": "Si(CH₂OH)(OH)₂–OSiH₃", "note": "Associative. Its zero leaves out the coming together of HF and H₃O⁺ from a dilute bath, whose free energy is +21 kJ/mol by ωB97M-V at 1 mol/L, from three waters round each.", "ωB97M-V": 47.3, "PBE0-D3(BJ)": 46.8, "r²SCAN-D4": 40.1, "LC-ωPBE-D3(BJ)": 49.7, "ωB97M-V in C-PCM": 53.3}, {"member": "Si(CH₂NH₂)(OH)₂–OSiH₃", "note": "Associative. Its zero leaves out the coming together of HF and H₃O⁺ from a dilute bath, whose free energy is +21 kJ/mol by ωB97M-V at 1 mol/L, from three waters round each.", "ωB97M-V": 26.4, "PBE0-D3(BJ)": 27.5, "r²SCAN-D4": 21.7, "LC-ωPBE-D3(BJ)": 25.6, "ωB97M-V in C-PCM": 30.8}, {"member": "Si((CH₂)₃NH₂)(OH)₂–OSiH₃", "note": "Associative. Its zero leaves out the coming together of HF and H₃O⁺ from a dilute bath, whose free energy is +21 kJ/mol by ωB97M-V at 1 mol/L, from three waters round each.", "ωB97M-V": 43.9, "PBE0-D3(BJ)": 47.9, "r²SCAN-D4": 44.1, "LC-ωPBE-D3(BJ)": 46.1, "ωB97M-V in C-PCM": 39.1}, {"member": "Si(CH₂SiH₃)(OH)₂–OSiH₃", "note": "Associative. Its zero leaves out the coming together of HF and H₃O⁺ from a dilute bath, whose free energy is +21 kJ/mol by ωB97M-V at 1 mol/L, from three waters round each.", "ωB97M-V": 68.6, "LC-ωPBE-D3(BJ)": 77.0, "ωB97M-V in C-PCM": 66.5}]}, {"quantity": "the path's highest free energy above the separate reactants at 25 °C, in kJ/mol", "methods_and_checks": ["Each cluster is a free molecule, whose name gives the bond that breaks after a dash, or as atoms 1 and 2 of its SMILES, and one step's rate isn't a film's etch rate. The functionals' values are def2-TZVPD single points by PySCF 2.15.1, in SMD water unless another continuum is named, on B3LYP-D4's structures, which a learned potential proposed, and with B3LYP-D4's vibrations. Any CCSD(T) is Psi4 1.11's DLPNO, with MP2's correction to the basis limit and ωB97M-V's solvation. The separate reactants are the cluster alone, and the etchant with its waters, each at 1 mol/L but for water, which is pure. Every method's barrier is along the path whose top is the lowest found by ωB97M-V, though it may start from a minimum beside that path, and every method's highest free energy is on that same path, which needn't be the lowest by the other methods. These calculations missed their check against measurements. ωB97M-V's barriers are 13 kJ/mol (17%) off on average for molecules in water, and order 49 of 53 clearly different pairs rightly, but its differences are about as far off as the measured ones are large. Against films' etch rates it's 27 kJ/mol (30%) off for Si, Ge and their compounds, and 44 (54%) too low for metals' oxides. It orders only 24 of 35 clear pairs of films rightly, and wrongly makes nitride faster than silica in dilute HF, and Ge slower than Si in H₂O₂.", "The etchant's parts start together, and the cost of bringing them together from a dilute bath is left out."], "members": [{"member": "Si(C₂H₅)(OH)₂–OSiH₃", "ωB97M-V": 63.4, "PBE0-D3(BJ)": 66.7, "r²SCAN-D4": 60.6, "LC-ωPBE-D3(BJ)": 67.8, "ωB97M-V in C-PCM": 62.8}, {"member": "Si(C₃H₇)(OH)₂–OSiH₃", "ωB97M-V": 67.7, "PBE0-D3(BJ)": 71.5, "r²SCAN-D4": 66.6, "LC-ωPBE-D3(BJ)": 72.3, "ωB97M-V in C-PCM": 65.2}, {"member": "Si(CH(CH₃)₂)(OH)₂–OSiH₃", "ωB97M-V": 67.1, "PBE0-D3(BJ)": 71.9, "r²SCAN-D4": 64.6, "LC-ωPBE-D3(BJ)": 72.4, "ωB97M-V in C-PCM": 68.3}, {"member": "Si(C(CH₃)₃)(OH)₂–OSiH₃", "ωB97M-V": 75.6, "PBE0-D3(BJ)": 79.0, "r²SCAN-D4": 74.4, "LC-ωPBE-D3(BJ)": 80.3, "ωB97M-V in C-PCM": 74.6}, {"member": "Si(CH=CH₂)(OH)₂–OSiH₃", "ωB97M-V": 61.4, "PBE0-D3(BJ)": 66.7, "r²SCAN-D4": 60.8, "LC-ωPBE-D3(BJ)": 68.7}, {"member": "Si(C₆H₅)(OH)₂–OSiH₃", "ωB97M-V": 53.4, "PBE0-D3(BJ)": 56.5, "r²SCAN-D4": 50.2, "LC-ωPBE-D3(BJ)": 54.6, "ωB97M-V in C-PCM": 63.8}, {"member": "Si(CF₃)(OH)₂–OSiH₃", "ωB97M-V": 37.5, "PBE0-D3(BJ)": 44.0, "r²SCAN-D4": 37.6, "LC-ωPBE-D3(BJ)": 44.2, "ωB97M-V in C-PCM": 48.2}, {"member": "Si(CH₂CH₂CF₃)(OH)₂–OSiH₃", "ωB97M-V": 70.4, "PBE0-D3(BJ)": 75.3, "r²SCAN-D4": 67.7, "LC-ωPBE-D3(BJ)": 76.1, "ωB97M-V in C-PCM": 79.1}, {"member": "Si(CH₂Cl)(OH)₂–OSiH₃", "ωB97M-V": 68.3, "PBE0-D3(BJ)": 71.7, "r²SCAN-D4": 64.7, "LC-ωPBE-D3(BJ)": 73.7, "ωB97M-V in C-PCM": 78.5}, {"member": "Si(CH₂OH)(OH)₂–OSiH₃", "ωB97M-V": 47.3, "PBE0-D3(BJ)": 46.8, "r²SCAN-D4": 40.1, "LC-ωPBE-D3(BJ)": 49.7, "ωB97M-V in C-PCM": 53.3}, {"member": "Si(CH₂NH₂)(OH)₂–OSiH₃", "ωB97M-V": -24.8, "PBE0-D3(BJ)": -23.6, "r²SCAN-D4": -29.5, "LC-ωPBE-D3(BJ)": -23.8, "ωB97M-V in C-PCM": -25.6}, {"member": "Si((CH₂)₃NH₂)(OH)₂–OSiH₃", "ωB97M-V": -1.0, "PBE0-D3(BJ)": 6.5, "r²SCAN-D4": 1.2, "LC-ωPBE-D3(BJ)": 4.3, "ωB97M-V in C-PCM": -8.3}, {"member": "Si(CH₂SiH₃)(OH)₂–OSiH₃", "ωB97M-V": 68.6, "LC-ωPBE-D3(BJ)": 77.0, "ωB97M-V in C-PCM": 66.5}]}]}